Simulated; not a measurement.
{"formula": "Fr2K5O2Cl3", "space_group": "I4/mmm", "property": "orbital make-up of the electronic states", "method": {"name": "r²SCAN+rVV10, with Löwdin's projections of the states", "program": "our DFT code", "known_error": "In our tests on 61 crystals, our DFT code and VASP agreed within 0.05 eV on a centre and 1 point on a share nine times in ten, but another choice of orbitals often changes a share by 10 to 60% of itself, and typically moves a centre by 0.1 eV, or by 0.3 for an early metal's d and 0.7 for a metal's p."}, "notes": ["Our DFT code projects the states on free atoms' orbitals, made orthogonal by Löwdin's method, and our own script averages over energy, so counts and shares are approximate.", "A shell's centre is the mean energy of the middle 80% of its filled states, over all its element's atoms, and its marks are the means around their 10% and 90% points. Its count includes its share of the bonds, so a formally empty shell has one too.", "What a shell has below the lowest energy that is counted, as in the 2s bands of N, O and F, is left out, so its count can be short.", "Energies are from the valence-band top, and states are counted down to −12 eV, or −17 for K 3p. A shell may have gaps between its marks, so its centre is a mean and needn't be a level. Weight in a distant band can pull a mark far out, and the centre too.", "The shares of the highest filled and the lowest empty state are means over any states that are degenerate with them. Those within 0.3 eV can differ, since a flatter band nearby can outweigh that state.", "The values leave out spin–orbit coupling.", "The remaining notes are on the crystal's structure and ground state.", "Nearly all the compounds of Fr from which the hull is built are copies of like elements' compounds, so a missing competing phase is likelier than usual.", "The gap in r²SCAN+rVV10 is typically 20 to 30% too narrow, by our tests."], "caution": "Some of these results are doubtful; see the notes after them.", "values": {"filled_shells": {"K 3p": {"electrons_per_atom": 6.0, "centre_eV": -13.8, "lower_mark_eV": -14.3, "upper_mark_eV": -13.2}, "O 2p": {"electrons_per_atom": 5.4, "centre_eV": -0.46, "lower_mark_eV": -0.8, "upper_mark_eV": -0.1}, "Cl 3p": {"electrons_per_atom": 5.8, "centre_eV": -4.05, "lower_mark_eV": -4.3, "upper_mark_eV": -3.8}}, "shares_within_0.3_eV_of_the_valence_band_top_percent": {"O 2p": 91, "the rest": 9}, "shares_within_0.3_eV_of_the_conduction_band_bottom_percent": {"O 2p": 3, "Cl 3p": 2, "the rest": 96}, "shares_of_the_highest_filled_state_percent": {"O 2p": 94, "the rest": 6}, "shares_of_the_lowest_empty_state_percent": {"O 2p": 1, "Cl 3p": 1, "the rest": 99}}, "structure": {"cell": {"a": 5.131, "c": 27.412}, "sites": [["Fr", "4e", 0, 0, 0.194], ["K", "2a", 0, 0, 0], ["K", "8g", 0, 0.5, 0.0906], ["O", "4e", 0, 0, 0.094], ["Cl", "2b", 0, 0, 0.5], ["Cl", "4e", 0, 0, 0.3336]], "relaxed_in": "r²SCAN+rVV10", "starting_structure": "a guess, made by putting other elements into another crystal's structure, with its cell estimated from like compounds, by learned potentials and a fit to DFT's volumes"}, "ground_state": {"method": "r²SCAN+rVV10", "program": "our DFT code", "energy_above_hull_meV_per_atom": 14, "magnetic_order": "none"}, "notes_on_the_results": {"notes": ["The highest energy at which K 3p holds most of the states is −12.81 eV, and the next band begins 4.10 eV above that.", "The rest of the states lies in shells that aren't named, such as most elements' outer s, or in no orbital, as between the atoms. At the conduction-band bottom it is so large that the named shells are a poor description. Most metals' empty p shells aren't projected on, so their neighbours' counts and shares take in part of that weight."]}, "run_times": {"this_property": ["Our DFT code, r²SCAN+rVV10 single point with density of states (12 atoms, 5×5×5 k-mesh, 11×11×11 k-mesh for the density of states): 59 s on 16 vCPUs (Intel Xeon)."]}}